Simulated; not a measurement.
{"property": "energy of slip along a plane", "host": "Zr", "host_structure": "hcp", "slip": "slip by 1/3[-1 2 -1 0] on (1 0 -1 1)", "series": ["The slip by 1/3[-1 2 -1 0] on (1 0 -1 1) in hcp crystals", "Slip in hcp Zr"], "definition": "It's the generalised stacking-fault energy: the excess over the perfect crystal, for each unit of area, as the crystal above a plane slips on that below. Its highest value is the unstable fault energy, and isn't a dislocation's Peierls barrier. On the straight path the atoms and the cell relax only along the normal. Its second half mirrors its first. On the free path they also relax sideways, at right angles to the vector. No atom relaxes along the vector, and the plane keeps its smallest cell, so a lower route may exist.", "method": "r²SCAN, with plane waves and PAW, in a leaning periodic cell of 18 atoms with no vacuum, and one slip plane in its 22 Å. The learned potential PET-MAD mapped 121 shifts, up to 1.1 Å to either side of the straight path. Its lowest route gave the free path's starts. The plane waves faded out smoothly about a cutoff of 300 eV, with Gaussian smearing of 0.2 eV, and energies are taken to zero width. It was relaxed on 10×6×1 (generalised) k-points, and its energy is on 17×9×2 (generalised). The DFT code's search for lower electronic states ran on each final structure, and included magnetic ones. PBEsol, RPBE and LDA repeated the highest points as single points on r²SCAN's structures, at 300, 300 and 300 eV. The structures were scaled by 0.986 for PBEsol, 1.007 for RPBE and 0.976 for LDA, which brings the pure host to that functional's own volume. There is no spin–orbit coupling, and no vibration or temperature. Neighbours are listed out to 3.89 Å, or to 1.22 times the nearest one's distance if that is more.", "known_errors": "The energy of slip hasn't been checked against measurements. Cells half as long again moved six curves' tops by 0.3% on average. A search on a wider grid, with about four times the points, found no lower unbroken path for any of 20 curves drawn at random.", "geometry_r2SCAN": {"vector_in_the_printed_cells_ang": [-3.245, 0.0, 0.0], "its_length_ang": 3.245, "gap_between_the_atomic_planes_ang": 2.056}, "straight_path": {"highest_energy_mJ_per_m2": {"r2SCAN": 693, "PBEsol": 638, "RPBE": 632, "LDA": 613}, "agreement": "The methods agree on the sign. They span 80, or 12% of their mean size.", "its_share_of_the_vector": 0.5, "steepest_slope_r2SCAN_GPa": 7.55, "curve_r2SCAN": {"share_of_the_vector": [0.083, 0.167, 0.25, 0.333, 0.417, 0.5], "energy_mJ_per_m2": [76.5, 252, 449, 596, 671, 693], "restoring_stress_GPa": [5.1, 7.2, 6.62, 4.14, 1.78, 0.0], "expansion_along_the_normal_ang": [0.02, 0.06, 0.12, 0.2, 0.25, 0.27], "shortest_distance_across_the_plane_ang": ["Zr–Zr 3.08", "Zr–Zr 3.05", "Zr–Zr 3.05", "Zr–Zr 3.03", "Zr–Zr 2.99", "Zr–Zr 2.97"]}, "at_the_highest_point_r2SCAN": {"on_the_coarser_mesh_mJ_per_m2": 696, "nearest_inequivalent_atoms": [{"element": "Zr", "height_ang": -4.0, "neighbours_ang": "1 Zr at 2.998, 3 Zr at 3.177, 2 Zr at 3.230, 2 Zr at 3.245, 2 Zr at 3.260, 2 Zr at 3.401"}, {"element": "Zr", "height_ang": -3.67, "neighbours_ang": "1 Zr at 3.129, 2 Zr at 3.149, 3 Zr at 3.177, 2 Zr at 3.232, 2 Zr at 3.245, 2 Zr at 3.378"}, {"element": "Zr", "height_ang": -1.33, "neighbours_ang": "1 Zr at 2.975, 3 Zr at 3.160, 2 Zr at 3.245, 2 Zr at 3.378, 2 Zr at 3.396, 2 Zr at 3.401"}, {"element": "Zr", "height_ang": -1.33, "neighbours_ang": "1 Zr at 2.975, 1 Zr at 2.998, 2 Zr at 3.149, 3 Zr at 3.160, 1 Zr at 3.216, 2 Zr at 3.245"}], "cell_ang": [[3.245, 0.0, 0.0], [1.622, 5.871, 0.0], [0.0, 0.361, 22.476]], "atoms_ang": ["Zr 1.622 3.373 1.024", "Zr 3.245 0.662 1.421", "Zr 3.245 4.718 3.508", "Zr 1.622 2.006 3.873", "Zr 3.245 0.191 5.996", "Zr 3.245 3.351 6.323", "Zr 1.622 1.536 8.664", "Zr 1.622 4.696 8.663", "Zr 1.622 2.881 11.318", "Zr 1.622 6.041 11.317", "Zr 3.245 4.226 13.658", "Zr 1.622 1.515 13.986", "Zr 1.622 5.571 16.108", "Zr 3.245 2.859 16.473", "Zr 1.622 1.045 18.560", "Zr 1.622 4.204 18.957", "Zr 3.245 2.389 21.027", "Zr 3.245 5.549 21.431"]}}, "free_path": {"highest_energy_mJ_per_m2": {"r2SCAN": 670, "PBEsol": 601, "RPBE": 606, "LDA": 570}, "agreement": "The methods agree on the sign. They span 100, or 16% of their mean size.", "its_share_of_the_vector": 0.5, "curve_r2SCAN": {"share_of_the_vector": [0.083, 0.167, 0.25, 0.333, 0.417, 0.5, 0.583, 0.667, 0.75, 0.833, 0.917], "energy_mJ_per_m2": [75.9, 247, 442, 579, 649, 670, 649, 579, 442, 247, 75.9], "restoring_stress_GPa": [5.02, 7.05, 6.4, 3.8, 1.64, 0.0, -1.64, -3.8, -6.4, -7.05, -5.02], "expansion_along_the_normal_ang": [0.02, 0.06, 0.13, 0.2, 0.26, 0.27, 0.26, 0.2, 0.13, 0.06, 0.02], "move_to_the_side_ang": [0.0, -0.02, -0.07, -0.14, -0.16, -0.15, -0.16, -0.14, -0.07, -0.02, 0.0], "shortest_distance_across_the_plane_ang": ["Zr–Zr 3.08", "Zr–Zr 3.04", "Zr–Zr 3.06", "Zr–Zr 3.05", "Zr–Zr 3.02", "Zr–Zr 3.01", "Zr–Zr 3.02", "Zr–Zr 3.05", "Zr–Zr 3.06", "Zr–Zr 3.04", "Zr–Zr 3.08"]}, "at_the_highest_point_r2SCAN": {"on_the_coarser_mesh_mJ_per_m2": 671, "nearest_inequivalent_atoms": [{"element": "Zr", "height_ang": -3.98, "neighbours_ang": "1 Zr at 2.989, 1 Zr at 3.104, 2 Zr at 3.211, 2 Zr at 3.237, 2 Zr at 3.245, 2 Zr at 3.266, 2 Zr at 3.389"}, {"element": "Zr", "height_ang": -3.67, "neighbours_ang": "1 Zr at 3.104, 1 Zr at 3.137, 2 Zr at 3.168, 2 Zr at 3.232, 2 Zr at 3.237, 2 Zr at 3.245, 2 Zr at 3.348"}, {"element": "Zr", "height_ang": -1.33, "neighbours_ang": "1 Zr at 2.989, 1 Zr at 3.006, 1 Zr at 3.148, 4 Zr at 3.169, 1 Zr at 3.181, 2 Zr at 3.245"}, {"element": "Zr", "height_ang": -1.32, "neighbours_ang": "1 Zr at 3.005, 1 Zr at 3.148, 2 Zr at 3.170, 2 Zr at 3.245, 2 Zr at 3.348, 2 Zr at 3.367, 2 Zr at 3.389"}], "cell_ang": [[3.245, 0.0, 0.0], [1.622, 5.871, 0.0], [0.0, 0.509, 22.477]], "atoms_ang": ["Zr 1.622 3.434 1.125", "Zr 3.245 0.699 1.501", "Zr 3.245 4.799 3.615", "Zr 1.622 2.045 3.955", "Zr 3.245 0.291 6.100", "Zr 3.245 3.379 6.412", "Zr 1.622 1.626 8.759", "Zr 1.622 4.775 8.747", "Zr 1.622 3.037 11.412", "Zr 3.245 0.315 11.401", "Zr 3.245 4.433 13.747", "Zr 1.622 1.650 14.059", "Zr 1.622 5.767 16.204", "Zr 3.245 3.013 16.544", "Zr 1.622 1.241 18.658", "Zr 1.622 4.378 19.034", "Zr 3.245 2.591 21.126", "Zr 3.245 5.731 21.511"]}}, "perfect_crystal_r2SCAN": {"space_group": "P6_3/mmc (194)", "unstrained_cell_to_which_the_indices_refer": {"a_ang": 3.245, "b_ang": 3.245, "c_ang": 5.155, "alpha": 90.0, "beta": 90.0, "gamma": 120.0}, "bulk_modulus_at_fixed_shape_and_sites_GPa": 95, "atoms": [{"element": "Zr", "neighbours_ang": "6 Zr at 3.186, 6 Zr at 3.245"}]}, "run_times": ["r²SCAN relaxation of the perfect crystal, in the DFT code (2 atoms): 15 s on 8 vCPUs (AMD EPYC).", "a search of paths of slip on the learned potential PET-MAD (10 atoms): 36 s on 16 vCPUs (AMD EPYC).", "r²SCAN single points of the perfect crystal, in the DFT code (18 atoms): 594 s on 8 vCPUs (AMD EPYC 9755).", "r²SCAN relaxations and single points along a slip, in the DFT code, 3 runs (18 atoms): 269 to 1,545 s each on 16 vCPUs (AMD EPYC, AMD EPYC 9755).", "PBEsol search for the perfect crystal's volume, in the DFT code (2 atoms): 27 s on 8 vCPUs (Intel Xeon).", "PBEsol single points on r²SCAN's structures, in the DFT code (18 atoms): 198 s on 16 vCPUs (Intel Xeon).", "RPBE search for the perfect crystal's volume, in the DFT code (2 atoms): 25 s on 8 vCPUs (Intel Xeon).", "RPBE single points on r²SCAN's structures, in the DFT code (18 atoms): 290 s on 16 vCPUs (AMD EPYC 9755).", "LDA search for the perfect crystal's volume, in the DFT code (2 atoms): 25 s on 8 vCPUs (Intel Xeon).", "LDA single points on r²SCAN's structures, in the DFT code (18 atoms): 114 s on 16 vCPUs (AMD EPYC 9R45)."]}